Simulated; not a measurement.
{"formula": "Sr3MnN4", "space_group": "P1", "property": "surface energy and work function", "of": {"face": "(1 0 0)", "terminations": ["Sr, with N at 0.19 Å and Sr at 0.42 Å beneath it as cut", "N, with N at 0.27 Å and MnN at 0.72 Å beneath it as cut"]}, "method": {"name": "r²SCAN on a slab", "program": "dft"}, "notes": ["The cut breaks 18.0 Sr–N (2.52 to 3.08 Å) and 1.2 Mn–N (1.76 Å) bonds per nm², besides 2.4 Sr–N (3.22 Å) contacts, for the two new faces together.", "The slab's two sides differ, so its energy and stress are their means, and any pair of numbers is in the order of the terminations.", "The slab is bare and stoichiometric. A learned potential (PET-OMat) chose its cut and starting positions, from which r²SCAN relaxed it, with its middle held.", "The remaining notes are on the crystal's structure and ground state.", "r²SCAN can give a metal moments that are too large, or that the real one lacks, and can choose the wrong order."], "caution": "Some of these results are doubtful; see the notes after them.", "values": {"mean_surface_energy_J_per_m2": null, "work_function_eV": null}, "structure": {"cell": {"a": 6.417, "b": 9.005, "c": 9.313, "alpha": 83.87, "beta": 80.85, "gamma": 88.02}, "sites": [["Sr", "1a", 0, 0, 0], ["Sr", "1a", 0.0079, 0.5265, 0.4703], ["Sr", "1a", 0.0705, 0.8985, 0.4165], ["Sr", "1a", 0.2266, 0.4798, 0.8479], ["Sr", "1a", 0.2604, 0.2518, 0.2458], ["Sr", "1a", 0.3564, 0.9056, 0.7235], ["Sr", "1a", 0.4639, 0.7052, 0.127], ["Sr", "1a", 0.5267, 0.2759, 0.5949], ["Sr", "1a", 0.6126, 0.9796, 0.3387], ["Sr", "1a", 0.7411, 0.3376, 0.8705], ["Sr", "1a", 0.7667, 0.3693, 0.2361], ["Sr", "1a", 0.8331, 0.7416, 0.7709], ["Mn", "1a", 0.0573, 0.1656, 0.5848], ["Mn", "1a", 0.4894, 0.0596, 0.0227], ["Mn", "1a", 0.5033, 0.6283, 0.5507], ["Mn", "1a", 0.9827, 0.6533, 0.0897], ["N", "1a", 0.0757, 0.3229, 0.6677], ["N", "1a", 0.1247, 0.5165, 0.1843], ["N", "1a", 0.1483, 0.7423, 0.9463], ["N", "1a", 0.2353, 0.6908, 0.5924], ["N", "1a", 0.3126, 0.1074, 0.4931], ["N", "1a", 0.3179, 0.9773, 0.1759], ["N", "1a", 0.361, 0.192, 0.9203], ["N", "1a", 0.5287, 0.5154, 0.4095], ["N", "1a", 0.58, 0.5184, 0.7035], ["N", "1a", 0.6027, 0.9222, 0.9285], ["N", "1a", 0.6729, 0.1575, 0.1023], ["N", "1a", 0.6773, 0.7751, 0.5307], ["N", "1a", 0.8033, 0.5568, 0.0105], ["N", "1a", 0.8655, 0.7803, 0.1954], ["N", "1a", 0.9076, 0.2005, 0.4338], ["N", "1a", 0.9765, 0.016, 0.6976]], "relaxed_in": "r²SCAN", "starting_structure": "a guess, made by putting other elements into a known structure and scaling its cell", "slab": {"atoms": 128, "thickness_A": 12.7, "surface_cell": {"a": 9.01, "b": 18.63, "gamma": 96.1}}}, "ground_state": {"method": "r²SCAN", "program": "dft", "energy_above_hull_meV_per_atom": 84, "magnetic_order": "ferromagnetic", "kind_of_order_is_decided_in_this_method": false}, "notes_on_the_results": {"notes": ["More than 3.5 Å below the face, neighbouring atoms move 0.5 Å against each other as the slab relaxes, so it may no longer be a piece of this crystal. So its figures are unreliable, and none is given as a value.", "The remaining notes are on the crystal's structure and ground state.", "The crystal's relaxation began in space group Pmn2_1 with 16 atoms in the primitive cell, and didn't keep that symmetry.", "The magnetic order is undecided, since an order that lay near or below parallel spins in rougher runs has no final run on this structure.", "Without a U, r²SCAN may turn an insulating nitride with moments into a metal: in our tests HSE06 opened a gap of over 0.3 eV in 12 of 40 such metals."], "on_the_method": {"known_error": "None applies, since it gives no value."}}, "run_times": {"this_property": ["The learned potential PET-OMat, first guess at the structure, which DFT may not use (64 atoms): 33 s on 4 vCPUs (AMD EPYC).", "The learned potential PET-OMat, screening and relaxations of candidate slabs, 6 runs: from 9 s (at most 96 atoms) to 12 min (at most 172 atoms, 8 faces) on 16 vCPUs, summing to 23 min.", "r²SCAN relaxation in a fixed cell, 2 runs (128 atoms, 8 k-points, spin-polarised, cell with vacuum): 15 min (12 steps) and 18 min (7 steps) on 16 vCPUs.", "r²SCAN relaxation in a fixed cell, 3 runs (128 atoms, 12 k-points, spin-polarised, cell with vacuum): from 16 min (6 steps) to 27 min (12 steps) on 32 vCPUs (Intel Xeon), summing to 61 min.", "r²SCAN single point, 3 runs (spin-polarised): from 6.1 min to 15 min (both of those: 128 atoms, 18 k-points, cell with vacuum) on 16 vCPUs, summing to 28 min.", "r²SCAN single point, 5 runs (spin-polarised): from 10 min (64 atoms, 240 k-points) to 32 min (128 atoms, 30 k-points, cell with vacuum) on 32 vCPUs (Intel Xeon), summing to 96 min.", "Together these used 106 vCPU-hours.", "These runs were for 5 cuts of its faces together."]}}